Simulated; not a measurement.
{"series": "Adsorption of the chlorosilanes on amorphous Ta₂O₅ with 4.7 OH per nm²", "what_changes": "the number of Cl", "about": "These values are gathered from the members' own records, and the series may have further members that aren't given here. A pair of members is compared in the methods that have both. The methods disagree on it if two put it in opposite orders, each by more than any stated margin, and it's otherwise too close to tell if one is within that margin. Signs are counted likewise. A percentage is null where the mean size is within the margin. Agreement between methods doesn't show that they're right.", "quantities": [{"quantity": "adsorption energy, in eV", "methods_and_checks": ["Plane-wave PAW DFT, with one adsorbate in a periodic slab's cell. A learned potential proposed the poses, r²SCAN+rVV10 relaxed the best, and the other functionals took its lowest structure, which they relaxed again on metals and left as it was elsewhere, so another form may be lower in them. Each value is for the lowest structure found in which the adsorbate stays whole, counted from the clean slab and the free adsorbate, and is negative for binding. A member that reacted in every start, or in effect in its lowest structure, is missing. Reactions weren't searched for and no barrier was calculated, so a member with no remark on a lower product may be only metastable too. Members can also differ in their cell, as each one's coverage shows, and unlike surfaces in their slab's thickness and in how fully they're ended."], "members": [{"member": "SiH4", "note": "0.8 per nm²; H partly bonded to the surface's Ta at 2.60 Å, reaching below the outermost atoms; counted from a metastable form of the clean slab; its class is unchecked against measurements", "r²SCAN+rVV10": -0.38, "rev-vdW-DF2": -0.33, "RPBE-D3": -0.38, "HSE06-D3": -0.51, "ωB97M-V": -0.44}, {"member": "SiH2Cl2", "note": "0.8 per nm²; Si bonded to the surface's O at 1.85 Å, hydrogen-bonded, reaching below the outermost atoms; counted from a metastable form of the clean slab; the search also met a lower product of a reaction, at -1.83 eV in r²SCAN+rVV10; its class is unchecked against measurements", "r²SCAN+rVV10": -0.95, "rev-vdW-DF2": -0.8, "RPBE-D3": -0.79, "HSE06-D3": -1.13, "ωB97M-V": -0.96}, {"member": "SiCl4", "note": "0.8 per nm²; no bond to the surface, reaching below the outermost atoms; counted from a metastable form of the clean slab; the search also met a lower product of a reaction, at -1.79 eV in r²SCAN+rVV10; its class is unchecked against measurements", "r²SCAN+rVV10": -0.63, "rev-vdW-DF2": -0.53, "RPBE-D3": -0.67, "HSE06-D3": -0.87, "ωB97M-V": -0.71}], "agreement": {"margin": 0.05, "all methods": {"on_each_member's_sign": {"agree": 3, "disagree": 0}, "on_each_pair's_order": {"agree": 3, "disagree": 0}}, "rev-vdW-DF2 against r²SCAN+rVV10": {"on_each_member's_sign": {"agree": 3, "disagree": 0}, "on_each_pair's_order": {"agree": 3, "disagree": 0}, "mean_difference": 0.1, "mean_absolute_difference_as_percent_of_the_mean_size": 15.3, "mean_absolute_difference_in_changes_between_members_as_percent_of_their_mean_size": 17.5}, "RPBE-D3 against r²SCAN+rVV10": {"on_each_member's_sign": {"agree": 3, "disagree": 0}, "on_each_pair's_order": {"agree": 3, "disagree": 0}, "mean_difference": 0.04, "mean_absolute_difference_as_percent_of_the_mean_size": 10.2, "mean_absolute_difference_in_changes_between_members_as_percent_of_their_mean_size": 35.1}, "HSE06-D3 against r²SCAN+rVV10": {"on_each_member's_sign": {"agree": 3, "disagree": 0}, "on_each_pair's_order": {"agree": 3, "disagree": 0}, "mean_difference": -0.183, "mean_absolute_difference_as_percent_of_the_mean_size": 28.1, "mean_absolute_difference_in_changes_between_members_as_percent_of_their_mean_size": 19.3}, "ωB97M-V against r²SCAN+rVV10": {"on_each_member's_sign": {"agree": 3, "disagree": 0}, "on_each_pair's_order": {"agree": 3, "disagree": 0}, "mean_difference": -0.05, "mean_absolute_difference_as_percent_of_the_mean_size": 7.7, "mean_absolute_difference_in_changes_between_members_as_percent_of_their_mean_size": 12.3}}}]}